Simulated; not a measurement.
{"subject": "Diffusion of W in place of Ni, with one Ni vacancy, along the Σ3 (112)[1-10] symmetric tilt boundary of NiAl (CsCl type)", "series": ["Vacancies, alone or with a guest, diffusing along the Σ3 (112)[1-10] symmetric tilt boundary of NiAl (CsCl type), in which the moving element changes", "Diffusion of W in place of Ni, with one Ni vacancy, along grain boundaries of NiAl (CsCl type), in which the boundary changes"], "method": "Plane-wave PAW r²SCAN, at a cutoff of 480 eV, with no spin–orbit coupling, zero-point energy, tunnelling or entropy. The periodic cell has 176 sites and one defect, 9.5 Å from its images. Its size is fixed, as are the atoms at its second boundary, 13.0 Å away. The perfect crystal's cell has 128 sites, and meshes that are about as dense. The perfect crystal's lowest form was also relaxed in r²SCAN in a cell of 432 sites. That changes its lowest energy by -0.11 eV in r²SCAN, and the segregation energies count from there. PBEsol and RPBE take r²SCAN's change. The perfect crystal's barriers are still the smaller cell's. A learned potential proposed the defect's forms and the hops between them, some of several atoms at once, within about 4.5 Å of the boundary. An optimiser of ours then relaxed on r²SCAN's forces the forms that might be lowest, and the forms and saddles of the lowest routes, aiming at 0.03 eV/Å, on 5 k-points and with a Gaussian smearing of 0.25 eV. Those runs had no spin. It passed by those of the host's hops that the potential, corrected by the case's DFT results, put about 0.3 eV or more under their route's top. For some lesser hop it found only a path that stays under the route's top, and no saddle. Hops in which atoms pass from site to site in a ring round the cell, or that take an antisite about half its width from the rest of the defect, were left out. Each relaxed hop was traced from end to end, in steps that move no atom by more than about 1 Å, so a short one may have no points but its ends and its top. No frequencies were calculated. Each energy is a single point on 29 k-points, with a search for lower electronic states, extrapolated from a smearing of 0.15 eV. There the program solves a few k-points and interpolates to the rest, and the search's trials take a coarser mesh. The other methods are such single points on r²SCAN's deciding structures, on 29 k-points, scaled to their own volume of NiAl: PBEsol (360 eV, lengths × 0.9993) and RPBE (360 eV, lengths × 1.0186). Lengths, charges and moments are r²SCAN's. A route is a chain of hops that carries W on without end, at least partly along the named direction, and its migration barrier is its highest point over that defect's lowest form. A guest and its vacancy or extra atom travel together, within about half the cell's width, so routes on which they part are left out. Of the host's atoms only Ni was sent from site to site, so forms and routes with antisites weren't sought, though any that turned up count. They could raise or lower the barrier. Each migration barrier counts from the lowest state in its own cell, so where the boundary binds the mover it can have a higher one than the crystal and still carry more.", "known_errors": "In random cases without a gap, a second search, twice as hard and on another potential, changed the easiest direction's value by 0.03 eV on average (2% of the mean value), and by over 0.1 eV in 4 of 32, and the other direction's by 0.02 eV on average (1% of the mean value), and by over 0.1 eV in 3 of 32. In tests, mostly of metals' grain boundaries, a new search in a cell of about twice the area changed the easiest direction's value by 0.15 eV on average (8% of the mean value), and by over 0.1 eV in 7 of 12, and the other direction's by 0.13 eV on average (6% of the mean value), and by over 0.1 eV in 3 of 11. One ordered boundary or interface at 0 K isn't a real one, which is more disordered and has many routes. ", "lab_check": "Too few measurements could be compared to pass or fail our migration barriers in conducting compounds. The mean error of r²SCAN was 1.56 eV for 3 loosely measured activation energies of guests in films of TiN (205% of their size, with all of ours too high). Such measurements disagree widely, and a film may have open gaps between its grains.", "clean_boundary": {"method": "r²SCAN", "crystal": "CsCl type", "sigma": 3, "disorientation_deg": 60.0, "energy_J_m2": 0.427, "excess_volume_A": 0.12, "roomiest_hole_radius_A": 1.81, "roomiest_hole_radius_in_the_bulk_A": 1.6, "repeat_in_coincidence_cells": 1, "found_by": "A search of 1,011 trials on interatomic potentials, ranked by the learned PET-MAD, varied the grains' slide, the boundary's number of atoms and its repeat, at the crystal's composition. r²SCAN relaxed the lowest candidates, and this is the lowest of those that ended soundly, or the simplest that ties with it."}, "doubts": ["Some of these results are doubtful; see the notes after them."], "in_the_perfect_crystal": [{"defect": "W in place of Ni, with one Ni vacancy", "searched": {"PET-MAD": {"starts": 20, "forms": 4, "paths": 13}, "r²SCAN": {"forms": 2, "paths": 2}}, "forms": [{"form": "A", "W": {"neighbours_A": {"Al": [2.56, 2.56, 2.56, 2.56, 2.56, 2.56, 2.57, 2.57], "Ni": [2.88, 2.88, 2.89, 2.89, 2.91, 2.91]}, "next_atom_beyond_those_A": 4.06, "Voronoi_volume_A3": 12.7, "from_the_nearest_Ni_site_A": 0.03, "Bader_charge_e": -3.27}, "emptiest_Ni_site_before_it_was_emptied": {"neighbours_A": {"Al": [2.48, 2.48, 2.48, 2.48, 2.48, 2.48, 2.48, 2.48], "Ni": [2.86, 2.86, 2.86, 2.86, 2.86, 2.86]}, "next_atom_beyond_those_A": 4.05, "Voronoi_volume_A3": 11.7}, "nearest_atom_to_that_site_now_A": 2.39, "W_to_that_A": 4.02, "over_the_lowest_form_eV": {"r²SCAN": 0.0}}, {"form": "B", "W": {"neighbours_A": {"Al": [2.55, 2.55, 2.55, 2.55, 2.55, 2.55, 2.55, 2.55], "Ni": [2.84, 2.88, 2.88, 2.89, 2.89]}, "next_atom_beyond_those_A": 4.05, "Voronoi_volume_A3": 12.8, "from_the_nearest_Ni_site_A": 0.05, "Bader_charge_e": -3.68}, "emptiest_Ni_site_before_it_was_emptied": {"neighbours_A": {"Al": [2.48, 2.48, 2.48, 2.48, 2.48, 2.48, 2.48, 2.48], "Ni": [2.86, 2.86, 2.86, 2.86, 2.86, 2.86]}, "next_atom_beyond_those_A": 4.05, "Voronoi_volume_A3": 11.7}, "nearest_atom_to_that_site_now_A": 2.43, "W_to_that_A": 2.92, "over_the_lowest_form_eV": {"r²SCAN": 0.36}}], "main_hops": [{"hop": 1, "between_forms": ["B", "B"], "atoms_that_move_A": [["W", 2.97]], "W_at_the_top": {"neighbours_A": {"Al": [2.44, 2.44, 2.44, 2.44]}, "next_atom_beyond_those_A": 3.16, "Voronoi_volume_A3": 16.5}, "top_over_its_two_ends_eV": {"r²SCAN": [2.27, 2.27]}, "top_over_the_lowest_form_eV": {"r²SCAN": 2.63}}, {"hop": 2, "between_forms": ["A", "B"], "atoms_that_move_A": [["Ni", 2.98]], "Ni_at_the_top": {"neighbours_A": {"Al": [2.21, 2.23, 2.3, 2.32]}, "next_atom_beyond_those_A": 2.95, "Voronoi_volume_A3": 15.4}, "top_over_its_two_ends_eV": {"r²SCAN": [2.73, 2.36]}, "top_over_the_lowest_form_eV": {"r²SCAN": 2.73}}], "lowest_route_in_any_direction": {"hops_in_a_repeat": 5, "repeat_A": 2.86, "highest_hop": 2, "migration_barrier_eV": {"r²SCAN": 2.73, "PBEsol": 2.59, "RPBE": 2.33}}}], "at_the_boundary": [{"defect": "W in place of Ni, with one Ni vacancy", "searched": {"PET-MAD": {"starts": 76, "forms": 79, "paths": 329}, "r²SCAN": {"forms": 16, "paths": 9, "further_tops_looked_at": 4}}, "forms": [{"form": "A", "W": {"height_A": 0.02, "neighbours_A": {"Al": [2.51, 2.59, 2.61, 2.61, 2.65, 2.65, 2.66, 2.66], "Ni": [2.77, 2.77, 2.81, 2.81, 2.98, 2.99]}, "next_atom_beyond_those_A": 4.0, "Voronoi_volume_A3": 13.1, "from_the_nearest_Ni_site_A": 0.14}, "emptiest_Ni_site_before_it_was_emptied": {"height_A": 2.35, "neighbours_A": {"Al": [2.43, 2.43, 2.47, 2.49, 2.49, 2.5, 2.5, 2.52], "Ni": [2.85, 2.85, 2.89, 2.89, 2.9, 2.9]}, "next_atom_beyond_those_A": 4.01, "Voronoi_volume_A3": 11.8}, "nearest_atom_to_that_site_now_A": 2.33, "W_to_that_A": 3.92, "over_the_lowest_form_eV": {"r²SCAN": 0.0}}, {"form": "B", "W": {"height_A": 0.03, "neighbours_A": {"Al": [2.51, 2.59, 2.6, 2.62, 2.64, 2.65, 2.65, 2.66], "Ni": [2.79, 2.79, 2.81, 2.83, 2.96, 2.99]}, "next_atom_beyond_those_A": 3.96, "Voronoi_volume_A3": 13.2, "from_the_nearest_Ni_site_A": 0.12}, "emptiest_Ni_site_before_it_was_emptied": {"height_A": 3.58, "neighbours_A": {"Al": [2.43, 2.46, 2.47, 2.47, 2.47, 2.49, 2.49, 2.5], "Ni": [2.82, 2.83, 2.85, 2.85, 2.9, 2.9]}, "next_atom_beyond_those_A": 4.03, "Voronoi_volume_A3": 11.6}, "nearest_atom_to_that_site_now_A": 2.35, "W_to_that_A": 4.09, "over_the_lowest_form_eV": {"r²SCAN": 0.06}}, {"form": "C", "W": {"height_A": 0.93, "neighbours_A": {"Al": [2.56, 2.57, 2.57, 2.61, 2.63, 2.63, 2.73, 3.08, 3.28], "Ni": [2.77, 2.77, 2.99, 2.99, 3.08]}, "next_atom_beyond_those_A": 3.89, "Voronoi_volume_A3": 14.8, "from_the_nearest_Ni_site_A": 0.33}, "emptiest_Ni_site_before_it_was_emptied": {"height_A": 1.26, "neighbours_A": {"Al": [2.45, 2.45, 2.45, 2.46, 2.51, 2.54, 2.54], "Ni": [2.52, 2.82, 2.85, 2.85, 2.88, 2.88]}, "next_atom_beyond_those_A": 3.54, "Voronoi_volume_A3": 12.0}, "nearest_atom_to_that_site_now_A": 2.19, "W_to_that_A": 2.19, "over_the_lowest_form_eV": {"r²SCAN": 0.38}}, {"form": "D", "W": {"height_A": 0.04, "neighbours_A": {"Al": [2.52, 2.59, 2.59, 2.59, 2.6, 2.6, 2.63, 2.66], "Ni": [2.75, 2.8, 2.83, 2.94, 2.96]}, "next_atom_beyond_those_A": 3.96, "Voronoi_volume_A3": 13.3, "from_the_nearest_Ni_site_A": 0.11}, "emptiest_Ni_site_before_it_was_emptied": {"height_A": 1.26, "neighbours_A": {"Al": [2.45, 2.45, 2.45, 2.46, 2.51, 2.54, 2.54], "Ni": [2.52, 2.82, 2.85, 2.85, 2.88, 2.88]}, "next_atom_beyond_those_A": 3.54, "Voronoi_volume_A3": 12.0}, "nearest_atom_to_that_site_now_A": 2.33, "W_to_that_A": 2.91, "over_the_lowest_form_eV": {"r²SCAN": 0.58}}, {"form": "E", "W": {"height_A": 1.06, "neighbours_A": {"Ni": [2.44, 2.84, 2.9, 2.91, 3.02], "Al": [2.56, 2.58, 2.59, 2.6, 2.6, 2.61, 2.67]}, "next_atom_beyond_those_A": 3.24, "Voronoi_volume_A3": 13.7, "from_the_nearest_Ni_site_A": 0.21}, "emptiest_Ni_site_before_it_was_emptied": {"height_A": 0.0, "neighbours_A": {"Al": [2.48, 2.48, 2.52, 2.52, 2.55, 2.55, 2.55, 2.55], "Ni": [2.88, 2.88, 2.88, 2.88, 2.89, 2.89]}, "next_atom_beyond_those_A": 4.04, "Voronoi_volume_A3": 12.3}, "nearest_atom_to_that_site_now_A": 2.45, "W_to_that_A": 2.75, "over_the_lowest_form_eV": {"r²SCAN": 1.0}}, {"form": "F", "W": {"height_A": 0.93, "neighbours_A": {"Al": [2.56, 2.57, 2.57, 2.6, 2.62, 2.62, 2.72, 3.04], "Ni": [2.75, 2.75, 2.77, 2.99, 2.99, 3.07]}, "next_atom_beyond_those_A": 3.86, "Voronoi_volume_A3": 13.9, "from_the_nearest_Ni_site_A": 0.34}, "emptiest_Ni_site_before_it_was_emptied": {"height_A": 1.26, "neighbours_A": {"Al": [2.45, 2.45, 2.45, 2.46, 2.51, 2.54, 2.54], "Ni": [2.52, 2.82, 2.85, 2.85, 2.88, 2.88]}, "next_atom_beyond_those_A": 3.54, "Voronoi_volume_A3": 12.0}, "nearest_atom_to_that_site_now_A": 0.8, "W_to_that_A": 5.36, "host_atoms_well_off_their_sites": 2, "over_the_lowest_form_eV": {"r²SCAN": 1.2}}, {"form": "G", "W": {"height_A": 0.97, "neighbours_A": {"Ni": [2.44, 2.73, 2.73, 2.96, 2.96, 3.06], "Al": [2.57, 2.59, 2.59, 2.64, 2.64, 2.7, 3.05]}, "next_atom_beyond_those_A": 3.34, "Voronoi_volume_A3": 14.4, "from_the_nearest_Ni_site_A": 0.3}, "antisites": ["Al on Ni, 5.6 Å from the empty site", "Ni on Al, 3.6 Å from the empty site"], "element_of_the_empty_site": "Ni", "emptiest_Ni_site_before_it_was_emptied": {"height_A": 1.26, "neighbours_A": {"Al": [2.45, 2.45, 2.45, 2.46, 2.51, 2.54, 2.54], "Ni": [2.52, 2.82, 2.85, 2.85, 2.88, 2.88]}, "next_atom_beyond_those_A": 3.54, "Voronoi_volume_A3": 12.0}, "nearest_atom_to_that_site_now_A": 0.38, "W_to_that_A": 4.9, "host_atoms_well_off_their_sites": 2, "over_the_lowest_form_eV": {"r²SCAN": 1.54}}, {"form": "H", "W": {"height_A": 1.21, "neighbours_A": {"Ni": [2.47, 2.72, 2.72, 3.03, 3.04, 3.04], "Al": [2.49, 2.55, 2.6, 2.6, 2.62, 2.62, 2.74, 3.14]}, "next_atom_beyond_those_A": 3.87, "Voronoi_volume_A3": 13.1, "from_the_nearest_Ni_site_A": 0.36}, "antisites": ["Al on Ni, 5.6 Å from the empty site", "Ni on Al, 2.4 Å from the empty site"], "element_of_the_empty_site": "Ni", "emptiest_Ni_site_before_it_was_emptied": {"height_A": 1.26, "neighbours_A": {"Al": [2.45, 2.45, 2.45, 2.46, 2.51, 2.54, 2.54], "Ni": [2.52, 2.82, 2.85, 2.85, 2.88, 2.88]}, "next_atom_beyond_those_A": 3.54, "Voronoi_volume_A3": 12.0}, "nearest_atom_to_that_site_now_A": 0.13, "W_to_that_A": 2.5, "host_atoms_well_off_their_sites": 2, "over_the_lowest_form_eV": {"r²SCAN": 2.11}}, {"form": "I", "W": {"height_A": 1.17, "neighbours_A": {"Ni": [2.46, 2.78, 2.78, 2.98, 3.01, 3.02], "Al": [2.49, 2.57, 2.6, 2.6, 2.61, 2.61, 2.74, 2.95]}, "next_atom_beyond_those_A": 3.93, "Voronoi_volume_A3": 13.0, "from_the_nearest_Ni_site_A": 0.25}, "antisites": ["Ni on Al, 2.4 Å from the empty site"], "atoms_between_sites": ["Al", "Al", "Ni"], "element_of_the_empty_site": "Ni", "emptiest_Ni_site_before_it_was_emptied": {"height_A": 1.26, "neighbours_A": {"Al": [2.45, 2.45, 2.45, 2.46, 2.51, 2.54, 2.54], "Ni": [2.52, 2.82, 2.85, 2.85, 2.88, 2.88]}, "next_atom_beyond_those_A": 3.54, "Voronoi_volume_A3": 12.0}, "nearest_atom_to_that_site_now_A": 0.87, "W_to_that_A": 2.44, "host_atoms_well_off_their_sites": 4, "over_the_lowest_form_eV": {"r²SCAN": 2.14}}], "main_hops": [{"hop": 1, "between_forms": ["F", "G"], "atoms_that_move_A": [["W", 1.9]], "W_at_the_top": {"height_A": 0.18, "neighbours_A": {"Ni": [2.47, 2.6, 2.6], "Al": [2.54, 2.54, 2.68, 2.74, 2.87, 2.99, 3.0]}, "next_atom_beyond_those_A": 3.18, "Voronoi_volume_A3": 15.1}, "top_over_its_two_ends_eV": {"r²SCAN": [0.97, 0.63]}, "top_over_the_lowest_form_eV": {"r²SCAN": 2.17}}, {"hop": 2, "between_forms": ["D", "E"], "atoms_that_move_A": [["W", 2.79]], "W_at_the_top": {"height_A": 0.68, "neighbours_A": {"Al": [2.44, 2.46, 2.5, 2.63], "Ni": [2.5]}, "next_atom_beyond_those_A": 3.08, "Voronoi_volume_A3": 16.3}, "top_over_its_two_ends_eV": {"r²SCAN": [2.16, 1.73]}, "top_over_the_lowest_form_eV": {"r²SCAN": 2.73}}, {"hop": 3, "between_forms": ["C", "E"], "atoms_that_move_A": [["Ni", 3.04]], "Ni_at_the_top": {"height_A": 0.67, "neighbours_A": {"Al": [2.21, 2.29, 2.48, 2.5], "W": [2.37]}, "next_atom_beyond_those_A": 2.95, "Voronoi_volume_A3": 15.1}, "top_over_its_two_ends_eV": {"r²SCAN": [2.45, 1.84]}, "top_over_the_lowest_form_eV": {"r²SCAN": 2.83}}, {"hop": 4, "between_forms": ["one that isn't listed", "one that isn't listed"], "atoms_that_move_A": [["Ni", 2.95]], "Ni_at_the_top": {"height_A": 1.5, "neighbours_A": {"Al": [2.17, 2.24, 2.27, 2.41]}, "next_atom_beyond_those_A": 2.87, "Voronoi_volume_A3": 14.6}, "top_over_the_lowest_form_eV": {"r²SCAN": 2.99}}, {"hop": 5, "between_forms": ["E", "one that isn't listed"], "atoms_that_move_A": [["Ni", 3.04]], "Ni_at_the_top": {"height_A": 1.22, "neighbours_A": {"Al": [2.22, 2.26, 2.27, 2.35]}, "next_atom_beyond_those_A": 2.87, "Voronoi_volume_A3": 15.3}, "top_over_the_lowest_form_eV": {"r²SCAN": 3.01}}, {"hop": 6, "between_forms": ["I", "H"], "atoms_that_move_A": [["Al", 2.36], ["Al", 2.26], ["Al", 1.85], ["Ni", 1.8]], "Al_at_the_top": {"height_A": 0.75, "neighbours_A": {"Ni": [2.24, 2.32, 2.36, 2.37, 2.66], "Al": [2.61, 2.68, 2.69]}, "next_atom_beyond_those_A": 3.04, "Voronoi_volume_A3": 13.2}, "top_over_its_two_ends_eV": {"r²SCAN": [0.91, 0.93]}, "top_over_the_lowest_form_eV": {"r²SCAN": 3.05}}], "lowest_route_along_[1-10]": {"hops_in_a_repeat": 6, "repeat_A": {"[1-10]": 4.05, "[11-1]": 0.0}, "highest_hop": 3, "migration_barrier_eV": {"r²SCAN": 2.83, "PBEsol": 2.69, "RPBE": 2.45}}, "lowest_route_along_[11-1]": {"highest_hop": 6, "migration_barrier_eV": {"r²SCAN": 3.05, "PBEsol": 2.89, "RPBE": 2.65}}}], "result": {"in the perfect crystal": {"migration_barrier_eV": {"r²SCAN": 2.73, "PBEsol": 2.59, "RPBE": 2.33}}, "along [1-10]": {"migration_barrier_eV": {"r²SCAN": 2.83, "PBEsol": 2.69, "RPBE": 2.45}}, "along [11-1]": {"migration_barrier_eV": {"r²SCAN": 3.05, "PBEsol": 2.89, "RPBE": 2.65}}, "segregation_energy_eV_negative_if_bound": {"r²SCAN": -0.51, "PBEsol": -0.51, "RPBE": -0.44}, "easiest_top_over_the_lowest_state_in_the_perfect_crystal_eV": {"r²SCAN": 2.32, "PBEsol": 2.18, "RPBE": 2.0}, "easiest_direction_less_the_perfect_crystal_eV": {"r²SCAN": 0.11, "PBEsol": 0.1, "RPBE": 0.12}, "agreement": "The methods agree on the sign. In r²SCAN, PBEsol and RPBE the migration barrier is higher along the boundary. They span 0.02 eV, or 17% of the largest.", "with_the_segregation_energy_counted": {"about": "That difference plus the segregation energy is the change in the activation energy of the flux that this defect carries, while it's dilute and in equilibrium with the perfect crystal. A strongly bound one soon fills its sites, and then gains less. Another defect may carry more.", "easiest_direction_less_the_perfect_crystal_eV": {"r²SCAN": -0.4, "PBEsol": -0.41, "RPBE": -0.33}, "agreement": "The methods agree on the sign. In r²SCAN, PBEsol and RPBE that flux has a lower activation energy along the boundary. They span 0.08 eV, or 20% of the largest."}, "log10_rates": {"about": "The common logarithm of (kT/h) exp(−E/kT), per second, with that migration barrier as E. The prefactor is assumed, and entropies and correlation are left out, so it may be off by a few powers of ten. It's for a defect that is already there.", "at_100_C": {"easiest direction": {"r²SCAN": -25.3, "PBEsol": -23.4, "RPBE": -20.2, "spread": 5.1}, "perfect crystal": {"r²SCAN": -24.0, "PBEsol": -22.1, "RPBE": -18.6, "spread": 5.4}}, "at_400_C": {"easiest direction": {"r²SCAN": -8.0, "PBEsol": -7.0, "RPBE": -5.2, "spread": 2.8}, "perfect crystal": {"r²SCAN": -7.3, "PBEsol": -6.2, "RPBE": -4.3, "spread": 3.0}}}}, "structures": {"of": "W in place of Ni, with one Ni vacancy, at the boundary, relaxed in r²SCAN", "cell_A": [[8.0999, 4.9602, 0.0], [-8.0999, 4.9602, 0.0], [0.0, 0.0, 25.9508]], "boundary_at_z_A": 12.98, "symbols": "Al Al Al Al Al Al Al Al Al Al Al Al Ni Ni Ni Ni Ni Ni Ni Ni Ni Ni Ni Ni Al Al Al Al Al Al Al Al Al Al Al Al Al Al Al Al Al Al Al Al Al Al Al Al Al Al Al Al Al Al Al Al Al Al Al Al Al Al Al Al Al Al Al Al Al Al Al Al Al Al Al Al Al Al Al Al Al Al Al Al Al Al Al Al Al Al Al Al Al Al Al Al Al Al Al Al Ni Ni Ni Ni Ni Ni Ni Ni Ni Ni Ni Ni Ni Ni Ni Ni Ni Ni Ni Ni Ni Ni Ni Ni Ni Ni Ni Ni Ni Ni Ni Ni Ni Ni Ni Ni Ni Ni Ni Ni Ni Ni Ni Ni Ni Ni Ni Ni Ni Ni Ni Ni Ni Ni Ni Ni Ni Ni Ni Ni Ni Ni Ni Ni Ni Ni Ni Ni Ni Ni Ni Ni Ni Ni W", "lowest_form_A": [[-1.01, 5.8, 0.0], [-3.04, 7.44, 1.31], [-3.04, 7.44, 24.64], [3.04, 0.83, 0.0], [1.01, 2.48, 1.31], [1.01, 2.48, 24.64], [3.04, 5.8, 0.0], [1.01, 7.44, 1.31], [1.01, 7.44, 24.64], [7.09, 5.8, 0.0], [5.06, 7.44, 1.31], [5.06, 7.44, 24.64], [-1.01, 8.28, 0.0], [-3.04, 9.89, 1.26], [-3.04, 9.89, 24.69], [3.04, 3.32, 0.0], [1.01, 4.93, 1.26], [1.01, 4.93, 24.69], [3.04, 8.28, 0.0], [1.01, 9.89, 1.26], [1.01, 9.89, 24.69], [7.09, 8.28, 0.0], [5.06, 9.89, 1.26], [5.06, 9.89, 24.69], [-1.01, 9.1, 2.38], [-3.04, 5.79, 3.56], [-1.01, 7.45, 4.72], [-3.04, 9.11, 5.91], [-1.0, 5.8, 7.04], [-3.04, 7.46, 8.23], [-1.0, 9.11, 9.41], [-3.04, 5.73, 10.47], [-0.97, 7.52, 11.65], [-3.04, 9.08, 12.96], [-0.97, 7.46, 14.29], [-3.04, 5.77, 15.47], [-1.0, 9.1, 16.54], [-3.04, 7.44, 17.72], [-1.01, 5.78, 18.9], [-3.04, 9.1, 20.04], [-1.01, 7.45, 21.23], [-3.04, 5.79, 22.4], [-1.01, 9.1, 23.57], [3.04, 4.14, 2.38], [1.01, 0.83, 3.56], [3.04, 2.49, 4.72], [1.01, 4.16, 5.91], [3.02, 0.84, 7.04], [1.01, 2.51, 8.24], [3.02, 4.15, 9.41], [1.01, 0.86, 10.58], [2.99, 2.56, 11.65], [1.0, 4.16, 12.97], [3.0, 2.5, 14.29], [1.01, 0.84, 15.36], [3.02, 4.14, 16.54], [1.0, 2.49, 17.7], [3.03, 0.82, 18.9], [1.01, 4.15, 20.05], [3.04, 2.49, 21.23], [1.01, 0.83, 22.39], [3.04, 4.14, 23.57], [3.04, 9.1, 2.38], [1.01, 5.79, 3.56], [3.04, 7.46, 4.72], [1.02, 9.12, 5.91], [3.04, 5.79, 7.05], [1.01, 7.47, 8.24], [3.06, 9.1, 9.4], [1.01, 5.82, 10.58], [3.11, 7.49, 11.62], [1.02, 9.12, 12.97], [3.05, 7.43, 14.26], [1.01, 5.8, 15.36], [3.04, 9.09, 16.56], [1.02, 7.45, 17.7], [3.04, 5.78, 18.89], [1.01, 9.11, 20.05], [3.04, 7.45, 21.23], [1.01, 5.79, 22.39], [3.04, 9.1, 23.57], [7.09, 9.1, 2.38], [5.06, 5.79, 3.56], [7.08, 7.46, 4.72], [5.06, 9.1, 5.88], [7.08, 5.79, 7.05], [5.06, 7.46, 8.28], [7.06, 9.1, 9.4], [5.06, 5.82, 10.56], [7.01, 7.49, 11.62], [5.06, 8.92, 12.94], [7.07, 7.43, 14.26], [5.06, 5.77, 15.37], [7.09, 9.09, 16.56], [5.06, 7.42, 17.72], [7.08, 5.78, 18.89], [5.06, 9.1, 20.06], [7.09, 7.45, 21.23], [5.06, 5.79, 22.39], [7.09, 9.1, 23.57], [-1.01, 6.61, 2.35], [-3.04, 8.28, 3.59], [-1.01, 4.98, 4.72], [-3.04, 6.63, 5.89], [-1.01, 8.27, 7.08], [-3.04, 9.93, 8.26], [-1.01, 6.61, 9.37], [-3.04, 8.28, 10.59], [-1.02, 5.03, 11.72], [-1.03, 4.99, 14.25], [-3.04, 8.27, 15.34], [-0.99, 6.61, 16.59], [-3.04, 9.89, 17.69], [-1.01, 8.26, 18.87], [-3.04, 6.63, 20.07], [-1.01, 4.97, 21.23], [-3.04, 8.28, 22.37], [-1.01, 6.6, 23.6], [3.04, 1.65, 2.35], [1.01, 3.33, 3.58], [3.04, 0.02, 4.72], [1.0, 1.69, 5.88], [3.04, 3.31, 7.08], [1.02, 4.99, 8.24], [3.03, 1.65, 9.37], [0.96, 3.36, 10.63], [3.04, 0.07, 11.72], [0.97, 1.67, 12.96], [3.06, 0.03, 14.25], [0.98, 3.34, 15.3], [3.02, 1.65, 16.59], [1.01, 4.97, 17.71], [3.03, 3.3, 18.87], [1.01, 1.68, 20.07], [3.04, 0.01, 21.23], [1.01, 3.33, 22.37], [3.04, 1.64, 23.6], [3.04, 6.61, 2.35], [1.01, 8.29, 3.58], [3.04, 4.98, 4.73], [1.02, 6.64, 5.87], [3.05, 8.27, 7.09], [1.01, 9.95, 8.24], [3.02, 6.6, 9.37], [1.07, 8.33, 10.63], [3.04, 5.07, 11.7], [1.05, 6.63, 12.96], [3.03, 5.01, 14.23], [1.04, 8.3, 15.3], [3.04, 6.6, 16.56], [1.01, 9.93, 17.71], [3.04, 8.26, 18.87], [1.02, 6.64, 20.07], [3.04, 4.97, 21.22], [1.01, 8.28, 22.37], [3.04, 6.6, 23.6], [7.09, 6.61, 2.35], [5.06, 8.29, 3.57], [7.09, 4.98, 4.73], [5.06, 6.64, 5.88], [7.08, 8.27, 7.09], [5.06, 9.94, 8.16], [7.1, 6.6, 9.37], [7.09, 5.07, 11.7], [5.06, 6.55, 12.97], [7.09, 5.01, 14.23], [5.06, 8.24, 15.38], [7.08, 6.6, 16.56], [5.06, 9.9, 17.75], [7.08, 8.26, 18.87], [5.06, 6.63, 20.08], [7.09, 4.97, 21.22], [5.06, 8.29, 22.38], [7.09, 6.6, 23.6], [-3.04, 6.47, 12.95]], "top_of_the_easiest_route_A": [[-1.01, 5.8, 0.0], [-3.04, 7.44, 1.31], [-3.04, 7.44, 24.64], [3.04, 0.83, 0.0], [1.01, 2.48, 1.31], [1.01, 2.48, 24.64], [3.04, 5.8, 0.0], [1.01, 7.44, 1.31], [1.01, 7.44, 24.64], [7.09, 5.8, 0.0], [5.06, 7.44, 1.31], [5.06, 7.44, 24.64], [-1.01, 8.28, 0.0], [-3.04, 9.89, 1.26], [-3.04, 9.89, 24.69], [3.04, 3.32, 0.0], [1.01, 4.93, 1.26], [1.01, 4.93, 24.69], [3.04, 8.28, 0.0], [1.01, 9.89, 1.26], [1.01, 9.89, 24.69], [7.09, 8.28, 0.0], [5.06, 9.89, 1.26], [5.06, 9.89, 24.69], [-1.01, 9.09, 2.38], [-3.04, 5.77, 3.56], [-1.01, 7.42, 4.72], [-3.03, 9.07, 5.9], [-1.01, 5.73, 7.06], [-3.03, 7.39, 8.24], [-1.0, 9.02, 9.38], [-3.04, 5.77, 10.61], [-1.02, 7.38, 11.68], [-3.02, 9.07, 12.99], [-0.84, 7.96, 14.28], [-3.13, 5.8, 15.54], [-1.0, 9.27, 16.55], [-3.04, 7.5, 17.74], [-1.01, 5.87, 18.87], [-3.04, 9.14, 20.05], [-1.01, 7.49, 21.22], [-3.04, 5.81, 22.4], [-1.01, 9.11, 23.57], [3.04, 4.13, 2.38], [1.02, 0.81, 3.56], [3.04, 2.46, 4.72], [1.02, 4.11, 5.9], [3.04, 0.79, 7.06], [1.02, 2.43, 8.24], [3.04, 4.1, 9.4], [1.0, 0.77, 10.56], [3.07, 2.46, 11.66], [1.2, 4.11, 13.02], [3.08, 2.49, 14.33], [0.98, 0.9, 15.38], [3.06, 4.17, 16.57], [0.98, 2.55, 17.74], [3.03, 0.86, 18.94], [1.0, 4.2, 20.04], [3.03, 2.51, 21.24], [1.0, 0.85, 22.4], [3.04, 4.14, 23.57], [3.04, 9.09, 2.38], [1.02, 5.77, 3.56], [3.04, 7.42, 4.72], [1.02, 9.07, 5.9], [3.04, 5.75, 7.07], [1.02, 7.39, 8.24], [3.05, 9.05, 9.4], [1.06, 5.75, 10.59], [3.03, 7.41, 11.68], [1.1, 9.14, 12.97], [3.02, 7.44, 14.3], [0.93, 5.83, 15.29], [3.03, 9.13, 16.63], [1.0, 7.5, 17.73], [3.03, 5.81, 18.9], [1.0, 9.15, 20.06], [3.03, 7.47, 21.25], [1.01, 5.81, 22.39], [3.03, 9.1, 23.58], [7.09, 9.09, 2.38], [5.06, 5.77, 3.56], [7.09, 7.42, 4.72], [5.07, 9.07, 5.9], [7.1, 5.73, 7.05], [5.07, 7.4, 8.25], [7.09, 9.0, 9.38], [5.09, 5.75, 10.58], [7.11, 7.18, 11.71], [4.84, 9.12, 13.03], [7.09, 7.89, 14.19], [5.07, 5.83, 15.36], [7.06, 9.23, 16.56], [5.06, 7.48, 17.74], [7.08, 5.87, 18.87], [5.06, 9.14, 20.08], [7.08, 7.49, 21.23], [5.06, 5.8, 22.4], [7.09, 9.11, 23.57], [-1.01, 6.6, 2.35], [-3.04, 8.27, 3.58], [-1.01, 4.94, 4.73], [-3.03, 6.6, 5.88], [-1.0, 8.19, 7.08], [-3.03, 9.87, 8.24], [-1.0, 6.51, 9.4], [-3.04, 8.28, 10.56], [-1.88, 6.12, 13.65], [-2.99, 8.28, 15.34], [-1.02, 6.77, 16.48], [-3.04, 9.97, 17.72], [-1.01, 8.35, 18.86], [-3.03, 6.66, 20.09], [-1.01, 5.02, 21.22], [-3.04, 8.3, 22.37], [-1.01, 6.62, 23.59], [3.04, 1.64, 2.35], [1.01, 3.31, 3.58], [3.04, -0.01, 4.73], [1.02, 1.64, 5.88], [3.04, 3.26, 7.09], [1.02, 4.9, 8.22], [3.05, 1.62, 9.42], [1.03, 3.24, 10.62], [2.99, 0.02, 11.65], [1.16, 1.65, 12.99], [2.99, 0.04, 14.34], [1.06, 3.36, 15.42], [2.98, 1.69, 16.62], [1.0, 5.04, 17.66], [3.02, 3.33, 18.89], [1.0, 1.72, 20.08], [3.03, 0.03, 21.25], [1.01, 3.35, 22.37], [3.04, 1.65, 23.6], [3.04, 6.6, 2.35], [1.02, 8.27, 3.58], [3.04, 4.95, 4.73], [1.02, 6.59, 5.88], [3.04, 8.22, 7.08], [1.02, 9.86, 8.22], [3.07, 6.58, 9.42], [1.02, 8.24, 10.61], [3.12, 4.96, 11.7], [1.04, 6.65, 12.97], [3.06, 4.99, 14.28], [1.1, 8.32, 15.44], [3.03, 6.62, 16.59], [1.01, 9.98, 17.74], [3.04, 8.28, 18.93], [1.01, 6.68, 20.07], [3.03, 4.99, 21.22], [1.01, 8.31, 22.38], [3.04, 6.61, 23.61], [7.09, 6.6, 2.35], [5.07, 8.27, 3.58], [7.09, 4.94, 4.72], [5.07, 6.59, 5.89], [7.09, 8.2, 7.07], [5.07, 9.87, 8.23], [7.1, 6.51, 9.36], [5.07, 8.23, 10.65], [7.09, 4.81, 11.71], [5.01, 6.62, 12.99], [7.09, 5.4, 14.1], [5.0, 8.3, 15.41], [7.06, 6.79, 16.44], [5.05, 9.96, 17.79], [7.07, 8.33, 18.88], [5.05, 6.66, 20.09], [7.08, 5.01, 21.21], [5.06, 8.3, 22.39], [7.08, 6.62, 23.6], [-0.99, 4.79, 11.9]]}, "notes_on_the_results": {"doubts": ["For W in place of Ni, with one Ni vacancy, at the boundary: its route along [11-1] passes a form with an atom on another element's site, and such routes weren't sought systematically.", "For W in place of Ni, with one Ni vacancy, at the boundary: its highest hop along [11-1] moves 4 atoms at once, by 8.3 Å in all, in a cell only 9.5 Å wide, so its barrier may depend on that width."]}, "run_times": ["search for forms and paths on the learned potential PET-MAD (175 atoms): 4,311 s on 16 vCPUs (AMD EPYC).", "r²SCAN relaxations of forms, paths and saddles in the DFT code, 10 runs (175 atoms): 11 to 124 s each on one H100.", "force constants on the learned potential PET-MAD, from which DFT's optimiser starts, 8 runs (175 atoms): 60 to 359 s each on 8 vCPUs (AMD EPYC, Intel Xeon).", "search for forms and paths on the learned potential PET-MAD, 11 runs (127 to 175 atoms): 3 to 425 s each on 8 vCPUs (AMD EPYC, Intel Xeon).", "r²SCAN single point, with a search for lower electronic states, in the DFT code, 22 runs (127 to 432 atoms): 33 to 192 s each on one H100.", "PBEsol stresses of the perfect crystal, for its lattice, in the DFT code (2 atoms): 5 s on 16 vCPUs (AMD EPYC).", "PBEsol single point, with a search for lower electronic states, in the DFT code, 6 runs (127 to 175 atoms): 18 to 31 s each on one H100.", "RPBE stresses of the perfect crystal, for its lattice, in the DFT code (2 atoms): 7 s on 16 vCPUs (AMD EPYC).", "RPBE single point, with a search for lower electronic states, in the DFT code, 7 runs (127 to 175 atoms): 18 to 30 s each on one H100.", "r²SCAN single point, with a search for lower electronic states, in the DFT code, 2 runs (128 to 176 atoms): 32 to 45 s each on one H200.", "PBEsol single point, with a search for lower electronic states, in the DFT code, 2 runs (128 to 176 atoms): 20 to 24 s each on one H200.", "RPBE single point, with a search for lower electronic states, in the DFT code (176 atoms): 21 s on one H200.", "r²SCAN relaxations of forms, paths and saddles in the DFT code, 4 runs (127 atoms): 267 to 851 s each on 8 vCPUs (AMD EPYC 9755).", "r²SCAN relaxation (127 atoms): 172 s on 8 vCPUs (Intel Xeon).", "r²SCAN relaxation (431 atoms): 17 s on one H100."]}